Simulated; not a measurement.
{"formula": "AgZn2GaTe4", "space_group": "I-42m", "property": "quasiparticle band gap", "method": {"name": "G₀W₀ from r²SCAN with the DFT code's correction for the incomplete basis, without phonons or spin–orbit coupling, but for the values that name the coupling", "program": "The DFT code, with the basis correction from", "known_error": "In our tests on 29 compounds of Ag, G₀W₀ from r²SCAN with the basis correction and the self-energy's diagonal alone missed 16 measured band gaps by 0.2 eV on average (by 7% in the median) and by 0.4 at worst, and was too wide in 4 and too narrow in 12. It lay from 0.27 eV below to 0.70 eV above the 13 measured optical gaps, which excitons can lower, and differed from them by 9% in the median. Spin–orbit coupling was included in those tests."}, "notes": ["For the gap with spin–orbit coupling, each band edge is moved as the coupling moves it in r²SCAN."], "values": {"band_gap_eV": 1.95, "gap_type": "direct", "valence_top_at": "Γ", "conduction_bottom_at": "Γ", "least_direct_gap_eV": 1.95, "numerical_error_eV": 0.25, "quasiparticle_weight_at_valence_top": 0.78, "quasiparticle_weight_at_conduction_bottom": 0.79, "gap_between_the_same_states_in_r²SCAN_eV": 1.28, "gap_between_the_same_states_with_bare_exchange_eV": 7.0, "band_gap_with_spin_orbit_eV": 1.72, "least_direct_gap_with_spin_orbit_eV": 1.72}, "structure": {"cell": {"a": 6.201, "c": 12.104}, "sites": [["Ag", "2a", 0, 0, 0], ["Zn", "4d", 0, 0.5, 0.25], ["Ga", "2b", 0, 0, 0.5], ["Te", "8i", 0.2411, 0.2411, 0.3717]], "relaxed_in": "r²SCAN+rVV10", "starting_structure": "a guess, made by putting other elements into a structure that a learned potential had relaxed, and scaling its cell"}, "ground_state": {"method": "r²SCAN+rVV10", "program": "dft", "energy_above_hull_meV_per_atom": 5, "band_gap_eV": 1.26, "band_gap_with_spin_orbit_eV": 1.03, "magnetic_order": "none"}, "notes_on_the_results": {"notes": ["G₀W₀ starts from r²SCAN without rVV10, whose gap on this structure is 1.28 eV.", "On 64 k-points, with the screening and the empty bands cut off at 100 eV, G₀W₀'s gap is an unconverged 1.87 eV between the final edge states. Extrapolating the mesh, from 32 and 64 points, changes that by +0.02 eV. The DFT code's own correction for the incomplete basis, taken from two further runs on that finer mesh, one without it and one with it and with the program's own choice of bands and screening cutoff, changes it by +0.06 eV. The numerical error is about ±0.25 eV, mostly from the basis. The basis's share of that error isn't measured for this crystal, but is taken as 40% of the correction, and at least 0.25 eV.", "The compact d levels of Ag and Zn converge very slowly with the basis in GW, so where they form a band edge, the gap rests on the DFT code's correction for that basis, and may be off by a few tenths of an eV. Its accuracy isn't established for Zn, where the error may be larger.", "As is usual, this G₀W₀ takes only the self-energy's diagonal, and linearises the quasiparticle equation. The weights Z are from the runs without the basis correction.", "The DFT code gives the quasiparticle levels and their correction for the basis, and our own scripts extrapolate them in k-points and interpolate them onto a denser mesh of k-points."]}, "run_times": {"this_property": ["G₀W₀@r²SCAN quasiparticle energies with their ground state (8 atoms, 32 k-points, 588 bands, 100 eV screening cutoff): 53 s on 4 vCPUs (AMD EPYC).", "G₀W₀@r²SCAN quasiparticle energies with their ground state (8 atoms, 4×4×4 k-mesh, 588 bands, 100 eV screening cutoff): 33 s on 16 vCPUs (AMD EPYC).", "r²SCAN+rVV10 single point with band energies (8 atoms, 36 k-points, bands at 10 k-points): 12 s on 4 vCPUs (AMD EPYC).", "G₀W₀@r²SCAN quasiparticle energies without the basis correction, with their ground state (8 atoms, 4×4×4 k-mesh, 588 bands, 100 eV screening cutoff): 5.6 min on 4 vCPUs (Intel Xeon).", "G₀W₀@r²SCAN quasiparticle energies with the basis correction, with their ground state (8 atoms, 4×4×4 k-mesh, 363 bands, 100 eV screening cutoff): 5.4 min on 4 vCPUs (Intel Xeon).", "r²SCAN single point, 2 runs (8 atoms): 11 s (36 k-points) and 13 s (200 k-points) on 4 vCPUs (AMD EPYC).", "r²SCAN single point with band energies, 2 runs (8 atoms, 36 k-points): 8 s (bands at 3 k-points) and 14 s (bands at 49 k-points) on 4 vCPUs (AMD EPYC).", "r²SCAN+SOC single point with band energies (8 atoms, 36 k-points, with a search for the band edges over many further k-points): 10 s on 16 vCPUs (AMD EPYC).", "Together these used 63 vCPU-minutes."]}}